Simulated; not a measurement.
{"formula": "Rb2RaTa2O7", "space_group": "I4/mmm", "property": "band gap", "method": {"name": "HSE06, without phonons or spin–orbit coupling, but for the values that name the coupling", "program": "dft", "known_error": "In our tests on 25 oxides of early transition metals to which it gave 2 to 4 eV, HSE06 missed the measured gap, mostly an edge of absorption, by 0.4 eV on average, and was usually too wide."}, "notes": ["The change that spin–orbit coupling makes to the gap is from HSE06 made self-consistent with it.", "Coordinates of k are in the reciprocal axes of the conventional cell.", "The remaining notes are on the crystal's structure and ground state.", "Nearly all the compounds of Ra from which the hull is built are copies of like elements' compounds, so a missing competing phase is likelier than usual."], "values": {"band_gap_eV": 3.5, "gap_type": "indirect", "valence_top_at": "zone-boundary point k = (0.5, 0.5, 0)", "conduction_bottom_at": "Γ", "least_direct_gap_eV": 3.73, "least_direct_gap_at": "zone-boundary point k = (0, 0, 1)", "band_gap_with_spin_orbit_eV": 3.33, "least_direct_gap_with_spin_orbit_eV": 3.51}, "structure": {"cell": {"a": 4.051, "c": 22.861}, "sites": [["Rb", "4e", 0, 0, 0.1931], ["Ra", "2a", 0, 0, 0], ["Ta", "4e", 0, 0, 0.4035], ["O", "2b", 0, 0, 0.5], ["O", "4e", 0, 0, 0.3231], ["O", "8g", 0, 0.5, 0.0903]], "relaxed_in": "r²SCAN", "starting_structure": "a guess, made by putting other elements into another crystal's structure, with its cell estimated from like compounds, by learned potentials and a fit to DFT's volumes"}, "ground_state": {"method": "r²SCAN", "program": "dft", "energy_above_hull_meV_per_atom": 0, "band_gap_eV": 2.5, "band_gap_with_spin_orbit_eV": 2.36, "magnetic_order": "none"}, "run_times": {"this_property": ["HSE06 single point with band energies, 2 runs (12 atoms): 8 s (25 k-points, bands at 2 k-points) and 23 s (49 k-points, bands at 4 k-points) on 16 vCPUs (Intel Xeon).", "HSE06+SOC single point with band energies (12 atoms, 25 k-points, bands at 2 k-points): 1.8 min on 32 vCPUs (Intel Xeon).", "Together these used 65 vCPU-minutes."]}}